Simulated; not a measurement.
{"property": "segregation of a dopant, solute or vacancy to a planar fault", "host": "GaP", "host_structure": "zinc-blende", "fault": "intrinsic stacking fault on (1 1 1)", "guest": "Zn on a site of Ga, at a charge of −1", "series": ["Guests on sites of Ga at the intrinsic stacking fault on (1 1 1) in zinc-blende GaP"], "definition": "A segregation energy is that of the cell with the guest at a site, less that with it at the reference, 12.2 Å from the fault's middle. A negative one means that the fault binds the guest. The cell has a uniform background of opposite charge, and no free carriers. The record is for this charge alone, which needn't be the stable one. The fault is polar: in r²SCAN an electron's potential energy steps by −0.003 eV across it, as the height rises towards the cation face. So a negative guest lies 0.003 eV higher anywhere below the fault, until free carriers screen the step. Its energies are shifted to count from the crystal on the other side, with the repeated cell's own field taken out. Every method takes r²SCAN's step, so they agree more than they otherwise would. ", "method": "r²SCAN in VASP 6.6.1, with plane waves and PAW, in a fixed periodic cell of 192 sites, in which the faults lie 25 Å apart and the guest 13.4 Å from its images. The learned potential PET-MAD, which knows no charge, relaxed 24 starts, with the guest or its neighbours pushed off each site. r²SCAN relaxed every atom, from each ideal site, shaken and without symmetry. It took the PAW files P, Ga and Zn, and our own optimiser moved the atoms. Any Bader charges are critic2's, on VASP's grid, and any moments are within the PAW spheres. The plane waves had a cutoff of 350 eV, with Gaussian smearing of 0.01 eV, and energies are taken to zero width. The k-mesh was 2×2×1, shifted off Γ. Each final structure was run with and without spin, unless it had closed shells and a gap of over 0.4 eV, and the lower state kept. HSE06 and PBEsol repeated the main sites as single points on r²SCAN's structures, at 350 and 350 eV. The structures were scaled by 1.001 for PBEsol, which brings the pure host to that functional's own volume. HSE06 began from r²SCAN's spin, at the one k-point (¼, ¼, ¼) and with a coarser grid for the orbitals, and its energies add r²SCAN's change from those to its own mesh and grid. There is no spin–orbit coupling, and no vibration or temperature. Neighbours are listed out to 2.89 Å, or to 1.22 times the nearest one's distance if that is more. The clean fault's and the perfect crystal's values are from smaller cells, with their own meshes and cutoffs. VASP's warning BRMIX is harmless where it comes from starting a charged cell with neutral atoms' densities.", "known_errors": "No segregation energy has been checked against a measurement. Wider or longer cells moved ten guests' energies by 0.003 eV (3%) on average, and at most by 0.019. A search with about three times the starts, and harder shakes, changed one of 32 cases drawn at random by over 0.01 eV: an interstitial H, by 0.08. None of those guests had a lone pair. Any checks and tests that are quoted were made in another program, our DFT code, on like cells. On 33 cases in semiconductors, the two programs' segregation energies differed on average by 0.005 eV (2%) in r²SCAN and 0.004 (2%) in HSE06, and at most by 0.04 of 1.5 eV.", "segregation_energy_on_the_site_nearest_the_fault's_middle_eV": {"r2SCAN": 0.01, "HSE06": 0.002, "PBEsol": 0.015}, "agreement": "A method is within 0.01 of zero, so the sign is unsure. They span 0.013, or 144% of their mean size.", "lowest_site_near_the_fault": {"height_ang": -2.78, "segregation_energy_eV": {"r2SCAN": 0.002, "HSE06": -0.004, "PBEsol": 0.007}}, "sites": [{"height_ang": 0.4, "segregation_energy_eV": {"r2SCAN": 0.01, "HSE06": 0.002, "PBEsol": 0.015}, "r2SCAN": {"without_the_guest": {"stacking": "hexagonal", "neighbours_ang": "3 P at 2.369, 1 P at 2.377"}, "neighbours_ang": "3 P at 2.356, 1 P at 2.363", "move_off_the_site_ang": 0.0, "bader_charge_e": 0.6, "gap_on_a_mesh_that_misses_the_band_edges_eV": 1.94}}, {"height_ang": -2.78, "segregation_energy_eV": {"r2SCAN": 0.002, "HSE06": -0.004, "PBEsol": 0.007}, "r2SCAN": {"without_the_guest": {"stacking": "hexagonal", "neighbours_ang": "3 P at 2.369, 1 P at 2.377"}, "neighbours_ang": "3 P at 2.353, 1 P at 2.362", "move_off_the_site_ang": 0.0, "bader_charge_e": 0.6, "gap_on_a_mesh_that_misses_the_band_edges_eV": 1.94}}, {"height_ang": 3.57, "segregation_energy_eV": {"r2SCAN": 0.011}, "r2SCAN": {"without_the_guest": {"stacking": "cubic", "neighbours_ang": "4 P at 2.368"}, "neighbours_ang": "4 P at 2.352", "move_off_the_site_ang": 0.0, "bader_charge_e": 0.6, "gap_on_a_mesh_that_misses_the_band_edges_eV": 1.95}}, {"height_ang": -5.94, "segregation_energy_eV": {"r2SCAN": 0.004}, "r2SCAN": {"without_the_guest": {"stacking": "cubic", "neighbours_ang": "4 P at 2.367"}, "neighbours_ang": "4 P at 2.350", "move_off_the_site_ang": 0.01, "bader_charge_e": 0.6, "gap_on_a_mesh_that_misses_the_band_edges_eV": 1.94}}, {"height_ang": 9.88, "segregation_energy_eV": {"r2SCAN": -0.001}, "r2SCAN": {"without_the_guest": {"stacking": "cubic", "neighbours_ang": "4 P at 2.367"}, "neighbours_ang": "4 P at 2.350", "move_off_the_site_ang": 0.0, "bader_charge_e": 0.6, "gap_on_a_mesh_that_misses_the_band_edges_eV": 1.94}}, {"height_ang": -12.25, "role": "the reference", "stands_at_eV": 0.003, "r2SCAN": {"without_the_guest": {"stacking": "cubic", "neighbours_ang": "4 P at 2.367"}, "neighbours_ang": "4 P at 2.350", "move_off_the_site_ang": 0.0, "bader_charge_e": 0.6, "gap_on_a_mesh_that_misses_the_band_edges_eV": 1.93}}], "clean_fault_r2SCAN": {"energy_mJ_per_m2": 45.1, "expansion_along_the_normal_ang": 0.031, "volume_for_each_site_ang3": 20.44}, "perfect_crystal_r2SCAN": {"space_group": "F-43m (216)", "unstrained_cell_to_which_the_indices_refer": {"a_ang": 5.466, "b_ang": 5.466, "c_ang": 5.466, "alpha": 90.0, "beta": 90.0, "gamma": 90.0}, "bulk_modulus_at_fixed_shape_and_sites_GPa": 91, "unstrained_gap_on_its_own_denser_mesh_eV": 1.9}, "structures_r2SCAN": {"about": "The atoms are those nearest the guest, in Å from it, with z along the fault's normal.", "cell_ang": [[11.596, -6.695, 0.0], [0.0, 13.39, 0.0], [0.0, 0.0, 25.28]], "at_a_height_of_0.4_ang": ["Zn 0.000 0.000 0.000", "P -1.921 -1.109 -0.795", "P 1.922 -1.107 -0.794", "P 0.002 2.219 -0.794", "P 0.000 0.003 2.363", "Ga -1.942 -3.319 -0.022", "Ga -3.846 -0.022 -0.022", "Ga 1.946 -3.318 -0.022", "Ga -1.901 3.345 -0.022", "Ga 1.905 3.345 -0.022", "Ga 3.849 -0.022 -0.022", "Ga -1.906 -1.097 3.163", "Ga 1.905 -1.097 3.163", "Ga 0.000 2.203 3.163", "Ga -1.934 -1.118 -3.144", "Ga 0.004 2.238 -3.144", "Ga 1.941 -1.118 -3.144", "P 0.003 0.001 -3.956"], "at_the_reference": ["Zn 0.000 0.000 0.000", "P 1.918 1.107 -0.782", "P -0.002 -2.217 -0.782", "P -0.003 0.000 2.351", "P -1.921 1.108 -0.781", "Ga 1.904 -1.101 3.149", "Ga -0.002 2.201 3.149", "Ga -1.909 -1.101 3.149", "Ga 1.941 1.121 -3.122", "Ga -0.002 -2.244 -3.122", "Ga -1.945 1.121 -3.122", "Ga 3.846 0.022 -0.018", "Ga 1.942 3.321 -0.018", "Ga 1.902 -3.344 -0.018", "Ga -1.946 3.320 -0.018", "Ga -1.906 -3.345 -0.019", "Ga -3.850 0.022 -0.018"]}, "run_times": ["r²SCAN relaxation of the perfect crystal, in VASP (2 atoms): 101 s on 16 vCPUs (AMD EPYC).", "r²SCAN relaxation of a fault, with single points of it and of the perfect crystal, in VASP, 2 runs (16 to 28 atoms): 379 to 705 s each on 32 vCPUs (AMD EPYC).", "a search of a guest's sites and forms on the learned potential PET-MAD (192 atoms): 69 s on 16 vCPUs (Intel Xeon).", "r²SCAN runs of the wide cell without a guest, in VASP, 2 runs (192 atoms): 661 to 2,044 s each on 32 vCPUs (AMD EPYC).", "r²SCAN relaxation and single point of a guest at one site, in VASP, 6 runs (192 atoms): 1,389 to 3,609 s each on 32 vCPUs (AMD EPYC, Intel Xeon).", "HSE06 single points on r²SCAN's structures, in VASP, 3 runs (192 atoms): 2,050 to 2,499 s each on 32 vCPUs (AMD EPYC).", "PBEsol search for the perfect crystal's volume, in VASP (2 atoms): 11 s on 16 vCPUs (AMD EPYC).", "PBEsol single points on r²SCAN's structures, in VASP, 3 runs (192 atoms): 214 to 228 s each on 32 vCPUs (AMD EPYC, Intel Xeon)."]}